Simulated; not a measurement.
{"material": "Fm-3m Ca(100) on P4/nmm LaCuOS(102)", "family": "metals on semiconductors and insulators", "design": {"substrate": "LaCuOS", "film": "Ca", "fit": 1}, "method": "One abrupt interface between two stoichiometric slabs in vacuum, at 0 K, with the film strained to the substrate. Indices are on the axes of each space group's standard setting. Each crystal was relaxed beforehand in r²SCAN+rVV10 in VASP. The learned potential PET-MAD ranked its faces and endings, and with D3 chose the arrangement, and but for magnetic metals and some other magnets set the film's thinning and inner displacements and each slab's far face, which DFT holds as they are. r²SCAN+rVV10 in our DFT code (PAW, 480 eV, dipole correction) relaxed up to 6 Å on each side of the interface, and the same atoms of each slab alone, for up to three pairs of endings. The values are those of the pair with the highest work of separation less the cost of its two cuts, which is the potential's less what the bare slabs gain in DFT. Band edges are those of the unstrained bulk crystals in HSE06, plus any spin–orbit shift from r²SCAN in VASP, lined up by the atoms' potentials in each slab's middle, and followed to the interface along any field there.", "check_against_measurements": {"summary": "The barriers were compared with published measurements on 249 pairs, whatever face was measured and with a pair's two barriers related by its measured gap, and were 0.45 eV off for electrons and 0.53 for holes (root mean square), with the largest misses on wide gaps. Their differences between two substrates under one metal beat predicting none, though for electrons only narrowly without the gaps of over 5 eV, but those between two metals on one substrate didn't: they were 0.44 eV off against 0.38, though 70% of those measured at 0.2 eV or more had the right sign. The works were compared with those of 62 pairs, mostly from liquid drops on ceramics or glass and then raised by 28% (the median by which the solid metals' calculated surface energies exceed their liquids' measured surface tensions), and were 0.76 J/m² too high on average, most of all on nitrides, SiC and diamond, and their differences were worse than predicting none (1.04 against 0.54 J/m²). The dipole is unchecked. Where two metals' barriers were calculated to differ by 0.65 eV or more, the measured difference was typically a third of that, so a ranking of metals is the calculation's, and may not hold in real contacts. The 25 electron barriers that were calculated at 0.6 eV or less, with 1.5 eV or more for holes, were 0.5 eV too low on average. About a fifth of the library was added after this comparison: most of its magnets, ordered alloys and semimetals, every crystal of over 24 atoms, and those with Pr, Nd or a noble gas. Eleven electron barriers with those metals, seven of them Cr's, were then 0.77 eV off, or 0.43 without Cr on BN, which was 2.2 eV too low. Three more were stopped unfinished.", "properties": {"electron barrier": {"bar": "missed, with an error in a change of substrate of 0.63 eV, against a bar of 0.40 and 1.31 for predicting no change", "least_change_taken_as_resolved": "0.65 eV"}, "hole barrier": {"bar": "missed, with an error in a change of substrate of 0.80 eV, against a bar of 0.40 and 1.71 for predicting no change", "least_change_taken_as_resolved": "0.8 eV"}}, "failed": {"a barrier's change between two metals on one substrate": "an error of 0.44 eV, against a bar of 0.40 and 0.38 for predicting no change", "work of separation": "an error in a change of 1.04 J/m², against a bar of 0.45 and 0.54 for predicting no change"}}, "known_limit": "Against measurements of liquid metals on crystals with a gap, this method's works of separation did worse than predicting no change. They are those of ideal, clean faces, and can be many times the measured ones, above all on diamond, SiC and nitrides.", "warnings": ["Nothing tests how far the two crystals would react in time, or whether this interface could be grown. Other faces, endings or oxygen contents can give very different values."], "substrate": {"formula": "LaCuOS", "space_group": "P4/nmm", "lattice_lengths_A": [3.965, 3.965, 8.464], "face": "(102)", "cells_in_the_ending": 1, "outer_planes_before_relaxing": "CuO, LaS at 0.6 Å, LaS at 0.9 Å, CuO at 1.4 Å", "on_the_relaxed_bare_face": "each element's outermost atom lies at a depth of 0.0 Å for O, 0.6 Å for Cu, 0.6 Å for S and 0.7 Å for La", "hse06_gap_eV": 2.86, "r2scan_rvv10_gap_without_spin_orbit_coupling_eV": 1.91, "spin_orbit_coupling_included": true, "bare_ionisation_energy_eV": 4.62, "bare_electron_affinity_eV": 1.76}, "film": {"formula": "Ca", "space_group": "Fm-3m", "lattice_lengths_A": [5.555, 5.555, 5.555], "face": "(100)", "cells_in_the_ending": 1, "outer_planes_before_relaxing": "Ca, Ca at 2.8 Å", "note": "The lattice lengths are the unstrained crystal's, and the bare levels the strained film's.", "bare_work_function_eV": 2.85}, "fit": "3 cells of Ca(100) on 1 of LaCuOS(102), with [011] along [010], in 46.0 Å² and 71 atoms; the film is strained by +0.9% and −1.6% in the plane and +0.3% along its normal", "values": {"electron_barrier_eV": 0.59, "hole_barrier_eV": 2.27, "work_of_separation_J_per_m2": 1.23, "shortest_distance_across_A": 2.2, "interface_dipole_eV": 0.51}, "standard_errors": {}, "definitions": {"electron_barrier_eV": "The substrate's conduction edge less the Fermi level.", "hole_barrier_eV": "The Fermi level less the substrate's valence edge.", "work_of_separation_J_per_m2": "The energy to part the interface into two relaxed slabs, with the film still strained.", "shortest_distance_across_A": "The shortest distance between an atom of the substrate and one of the film.", "interface_dipole_eV": "How far joining raises the film's levels against the substrate's, from where a common vacuum level puts them."}, "search": ["the learned potential PET-MAD, with D3's dispersion, relaxed 32 placings, and has a work of separation of 1.33 J/m² for this one", "LaCuOS ends, before relaxing and in one cell of its face, in CuO, LaS at 0.6 Å, LaS at 0.9 Å, CuO at 1.4 Å"], "other_endings": [], "bonding": "shortest distance across 2.20 Å (Ca–O, the film's atom first); contacts within 1.17 times their covalent radii and 0.7 Å of both atoms' shortest: Ca–O 2.2 per nm² at 2.20 Å, Ca–S 6.5 per nm² at 2.89–3.16 Å, Ca–Cu 10.9 per nm² at 2.91–3.10 Å", "structure": {"cell_A": [[3.965, 0.0, 0.0], [0.0, 11.598, 0.0], [0.0, 0.0, 46.08]], "symbols": "Cu O S La La S Cu O Cu O S La La S Cu O Cu O S La La S Cu O Cu O S La La S Cu O Cu O S La La S Cu O Cu O S La La S Cu O Cu O S La La S Cu O Ca Ca Ca Ca Ca Ca Ca Ca Ca Ca Ca Ca Ca Ca Ca", "substrate_atoms": 56, "positions_from_the_learned_potential_A": [[0.0, 7.12, 7.64], [3.96, 1.16, 7.06], [0.0, 9.42, 7.66], [3.96, 3.4, 7.75], [1.98, 0.24, 7.85], [1.99, 5.98, 7.92], [1.98, 8.5, 8.65], [1.98, 2.49, 8.53], [0.0, 9.7, 10.01], [3.96, 3.83, 9.99], [0.01, 0.43, 10.51], [3.96, 6.14, 10.59], [1.98, 2.91, 10.89], [1.99, 8.67, 10.98], [1.98, 11.01, 11.41], [1.98, 5.19, 11.44], [0.0, 0.76, 12.88], [0.0, 6.56, 12.88], [0.0, 3.1, 13.41], [0.0, 8.83, 13.46], [1.98, 5.63, 13.75], [1.98, 11.37, 13.8], [1.98, 2.11, 14.33], [1.98, 7.91, 14.33], [0.0, 3.47, 15.77], [0.0, 9.27, 15.77], [0.0, 5.81, 16.3], [0.0, 11.54, 16.35], [1.98, 8.34, 16.64], [1.98, 2.48, 16.69], [1.98, 4.82, 17.22], [1.98, 10.62, 17.22], [0.0, 6.18, 18.67], [0.0, 0.38, 18.67], [0.0, 8.52, 19.19], [0.0, 2.66, 19.25], [1.98, 11.05, 19.53], [1.98, 5.19, 19.59], [1.98, 7.53, 20.11], [1.98, 1.73, 20.11], [0.03, 8.87, 21.53], [3.96, 3.08, 21.58], [3.96, 11.22, 22.07], [3.96, 5.37, 22.02], [1.97, 2.15, 22.42], [2.01, 7.91, 22.49], [1.98, 10.27, 23.0], [1.98, 4.46, 22.95], [3.92, 0.07, 24.34], [0.01, 5.87, 24.4], [3.84, 2.27, 25.15], [0.04, 8.15, 24.88], [1.98, 4.95, 25.17], [1.91, 10.56, 25.36], [1.81, 1.97, 26.54], [2.04, 7.26, 25.91], [3.14, 7.27, 39.02], [1.16, 5.34, 36.32], [3.14, 7.28, 33.55], [1.16, 5.35, 30.89], [2.3, 7.33, 28.07], [3.14, 3.4, 39.02], [1.16, 1.47, 36.32], [3.14, 3.41, 33.55], [1.7, 1.36, 30.54], [3.74, 3.38, 28.16], [3.14, 11.13, 39.02], [1.16, 9.21, 36.32], [3.14, 11.14, 33.55], [0.74, 9.32, 30.7], [3.8, 11.38, 27.35]], "relaxed_positions_A": [[0.0, 7.12, 7.64], [3.96, 1.16, 7.06], [0.0, 9.42, 7.66], [3.96, 3.4, 7.75], [1.98, 0.24, 7.85], [1.99, 5.98, 7.92], [1.98, 8.5, 8.65], [1.98, 2.49, 8.53], [0.0, 9.7, 10.01], [3.96, 3.83, 9.99], [0.01, 0.43, 10.51], [3.96, 6.14, 10.59], [1.98, 2.91, 10.89], [1.99, 8.67, 10.98], [1.98, 11.01, 11.41], [1.98, 5.19, 11.44], [0.0, 0.76, 12.88], [0.0, 6.56, 12.88], [0.0, 3.1, 13.41], [0.0, 8.83, 13.46], [1.98, 5.63, 13.75], [1.98, 11.37, 13.8], [1.98, 2.11, 14.33], [1.98, 7.91, 14.33], [0.0, 3.47, 15.77], [0.0, 9.27, 15.77], [0.0, 5.81, 16.3], [0.0, 11.54, 16.35], [1.98, 8.34, 16.64], [1.98, 2.48, 16.69], [1.98, 4.82, 17.22], [1.98, 10.62, 17.22], [0.0, 6.18, 18.67], [0.0, 0.38, 18.67], [0.0, 8.52, 19.19], [0.0, 2.66, 19.25], [1.98, 11.05, 19.53], [1.98, 5.19, 19.59], [1.98, 7.53, 20.11], [1.98, 1.73, 20.11], [0.02, 8.91, 21.57], [3.96, 3.1, 21.57], [3.97, 11.23, 22.06], [3.97, 5.39, 22.08], [1.98, 2.17, 22.45], [2.0, 7.91, 22.48], [2.0, 10.29, 23.01], [1.98, 4.48, 22.97], [3.94, 0.09, 24.41], [0.02, 5.89, 24.42], [3.86, 2.33, 25.1], [0.06, 8.15, 24.98], [1.99, 4.94, 25.23], [1.94, 10.59, 25.33], [1.76, 1.74, 26.55], [2.05, 7.26, 25.95], [3.09, 7.15, 39.07], [1.1, 5.23, 36.38], [3.09, 7.16, 33.6], [1.07, 5.22, 30.91], [2.31, 7.27, 28.13], [3.09, 3.29, 39.07], [1.1, 1.36, 36.38], [3.09, 3.3, 33.6], [1.67, 1.25, 30.62], [3.71, 3.21, 28.13], [3.09, 11.02, 39.07], [1.1, 9.09, 36.38], [3.09, 11.03, 33.6], [0.7, 9.19, 30.8], [3.77, 11.23, 27.47]], "largest_force_eV_per_A": 0.062}, "run_times": ["structure search with the learned potential PET-MAD and D3 (71 atoms): 102 s on 16 vCPUs (AMD EPYC).", "r²SCAN+rVV10 potentials and edges of a bulk crystal in our DFT code (8 atoms): 4 s on 16 vCPUs (AMD EPYC).", "HSE06 band edges of a bulk crystal in our DFT code (8 atoms): 9 s on 16 vCPUs (AMD EPYC).", "r²SCAN+rVV10 relaxation of a slab in our DFT code, 2 runs (56 to 71 atoms): 85 to 339 s each on 16 vCPUs (AMD EPYC, Intel Xeon).", "r²SCAN+rVV10 single point of a slab in our DFT code, 2 runs (56 to 71 atoms): 63 to 278 s each on 16 vCPUs (AMD EPYC).", "r²SCAN+rVV10 relaxation of a slab in our DFT code (15 atoms): 17 s on 16 vCPUs (AMD EPYC).", "r²SCAN+rVV10 single point of a slab in our DFT code (15 atoms): 107 s on 16 vCPUs (Intel Xeon)."]}